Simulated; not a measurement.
{"formula": "Ca2NbN3", "space_group": "Cmc2_1", "property": "Bader charges", "method": {"name": "r²SCAN, with Bader's analysis of the density", "program": "our DFT code", "known_error": "In our tests on over 100 crystals, our DFT code's and VASP's mean charges of an element differed by 0.01 e in the median, and by about 0.3 e at most, in perchlorates, where our DFT code's match a calculation with all the electrons."}, "notes": ["Sites are numbered by element in the order of the structure's list, and are given only where an element's atoms differ by 0.05 e or more.", "A Bader charge is not an oxidation state: in a salt it's usually smaller, and in an alloy it also counts how the atoms share the space.", "Our own script averages the atoms' charges, and gives any maximum of the density on a bond between two like atoms of a non-metal or metalloid to those atoms.", "The remaining notes are on the crystal's structure and ground state.", "The gap in r²SCAN is typically 20 to 30% too narrow, by our tests."], "caution": "The crystal's structure or ground state is in some doubt; see the notes after the results.", "structure": {"cell": {"a": 11.351, "b": 6.727, "c": 5.075}, "sites": [["Ca", "8b", 0.1645, 0.1638, 0], ["Nb", "4a", 0, 0.3402, 0.5336], ["N", "4a", 0, 0.3727, 0.9187], ["N", "8b", 0.1426, 0.191, 0.4792]], "relaxed_in": "r²SCAN", "starting_structure": "a guess, made by putting other elements into a known structure and scaling its cell"}, "values": {"mean_charges_e": {"Ca": 1.48, "Nb": 2.29, "N": -1.75}, "charges_of_unlike_sites_e": {"N1": -1.7, "N2": -1.78}, "mean_basin_volumes_Å3": {"Ca": 13.1, "Nb": 12.1, "N": 19.5}}, "ground_state": {"method": "r²SCAN", "program": "our DFT code", "energy_above_hull_meV_per_atom": 0, "magnetic_order": "none"}, "notes_on_the_results": {"notes": ["The remaining notes are on the crystal's structure and ground state.", "The crystal's relaxation moved far from the starting structure."]}, "run_times": {"this_property": ["Our DFT code, r²SCAN single point with Bader charges (12 atoms, 192 k-points): 33 s on 4 vCPUs (Intel Xeon)."]}}